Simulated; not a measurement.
{"title": "Diffusion of Cr through NiSi₂, as an interstitial", "series": ["Cr in silicides, between the sites", "Guests in NiSi₂, between the sites"], "method": "Plane-wave PAW DFT in our DFT code, in a neutral periodic cell of the ideal crystal, of fixed size, at 0 K, with no zero-point energy or spin–orbit coupling. The learned potentials PET-MAD-S 1.6 and PET-OMat-S 1.0 proposed starting structures, and give none of the values. r²SCAN relaxed them with quicker settings: a 2×2×2 k-mesh, a smearing of 0.2 eV, coarser grids, larger cores for a host's late metals, and plane waves that fade out around 390 eV. r²SCAN's energies are single points at those structures, on a 5×5×5 mesh (interpolated from a coarser one) with that cutoff at 510 eV and a search for lower electronic and magnetic states, and are extrapolated from a smearing of 0.1 eV to none. PBEsol, RPBE and optB86b-vdW gave single points on the coarse mesh, with spin only where r²SCAN has moments and with those structures stretched to each one's own lattice, and take r²SCAN's correction for the mesh.", "search": "As the barrier was high, each potential led a search of its own. In the one that is kept, the potential found 21 forms and tried 83 paths between them. Over both, r²SCAN made 43 relaxations, screened the saddles that could matter by single points, and made 9 climbing-image elastic bands, from bent starts. No saddle's vibrations were calculated. The search lets the guest push out a host atom that stays near, but adds no other defect to the ideal crystal. This is diffusion through the perfect lattice, while in a real film grain boundaries are often much faster.", "definitions": "The migration barrier is the highest saddle of the lowest path found on which the guest can travel without end, over the defect's lowest form. The highest saddle over the guest's own element is the solution energy plus the barrier. The guest comes from body-centred cubic Cr, begun antiferromagnetic, whose atoms' moments, in μB, are 2.5 in r²SCAN, 0.0 in PBEsol, 1.4 in RPBE and 0.8 in optB86b-vdW. A relaxation volume is by how much the defect would swell a free crystal, and directions are on the conventional cell's three axes.", "known_errors": "Interstitials' barriers in compounds haven't been checked against measurements. In tests, a final mesh 1.6 times as dense moved 9 barriers by 0.01 eV on average (0.4% of their size, and 0.03 eV at most), and 21 vacancies' formation energies by 0.03 eV on average (1.4% of their size, and 0.13 eV at most). Cells of twice the size moved 14 barriers by 0.09 eV on average (3.0% of their size, and 0.39 eV at most), and 12 vacancies' formation energies by 0.07 eV on average (2.3% of their size, and 0.29 eV at most). VASP in our DFT code's place moved 7 barriers by 0.01 eV on average (0.3% of their size, and 0.02 eV at most), and 4 vacancies' formation energies by 0.01 eV on average (0.3% of their size, and 0.02 eV at most). The search can miss a lower path or form. Of 53 routes that a test searched again, twice as hard and with other potentials, 4 ended with a saddle or a resting form over 0.1 eV lower, and 2 with one that much higher, by up to 23% of the barrier. ", "host": {"name": "NiSi₂", "structure": "fluorite", "space_group": "Fm-3m (225)", "r²SCAN lattice constants, Å": [5.386, 5.386, 5.386], "r²SCAN bulk modulus, GPa": 161, "supercell": "192 sites, at least 15.23 Å from their images", "formation energy, eV per atom": {"r²SCAN": -0.35, "PBEsol": -0.45, "RPBE": -0.31, "optB86b-vdW": -0.33}, "r²SCAN mean Bader charges, e": {"Ni": -0.97, "Si": 0.49}, "r²SCAN chemical potentials, in eV from the pure elements'": {"Ni-rich (where Si vacancies cost nothing)": {"Ni": -0.71, "Si": -0.17}, "Si-rich": {"Ni": -1.05, "Si": 0.0}}}, "values": {"migration barrier, eV": {"r²SCAN": 4.51, "PBEsol": 4.84, "RPBE": 4.21, "optB86b-vdW": 4.55}, "solution energy, eV": {"r²SCAN": 0.3, "PBEsol": -0.21, "RPBE": -0.01, "optB86b-vdW": -0.03}, "highest saddle over the guest's own element, eV": {"r²SCAN": 4.81, "PBEsol": 4.63, "RPBE": 4.2, "optB86b-vdW": 4.52}, "directions": "That barrier is for travel in all three dimensions.", "agreement": "r²SCAN, PBEsol, RPBE and optB86b-vdW put the migration barrier from 4.21 to 4.84 eV, a spread of 14% of r²SCAN's value."}, "rates": {"about": "Each is log₁₀ of a rate in s⁻¹, as ν exp(−E/kT) with that functional's energy. ν is 6.8 THz, the frequency in a sine-shaped well of the limiting hop's r²SCAN height, length and mass. That leaves out the entropy and the number of equivalent hops, which can add two or more decades, and an error of 0.1 eV is 0.75 decades at 400 °C.", "one interstitial's passages over the highest saddle": {"100 °C": {"r²SCAN": -48.1, "PBEsol": -52.6, "RPBE": -44.0, "optB86b-vdW": -48.6}, "400 °C": {"r²SCAN": -20.9, "PBEsol": -23.4, "RPBE": -18.7, "optB86b-vdW": -21.2}, "800 °C": {"r²SCAN": -8.3, "PBEsol": -9.9, "RPBE": -6.9, "optB86b-vdW": -8.5}}}, "the lowest form, in r²SCAN": {"form": "The guest lies off the sites, 2.33 Å from the nearest.", "guest's nearest atoms' distances, Å": {"Si": [2.42, 2.42, 2.42, 2.42, 2.42, 2.42, 2.42, 2.42], "Ni": [2.72, 2.72, 2.72, 2.72, 2.72, 2.72]}, "guest's Bader charge, e": 0.42, "guest's Bader volume, Å³": 9.4, "guest's moment, μB": 0.0, "relaxation volume, Å³": 5.4, "atoms around the guest (x y z from it, Å)": "Si -1.40 -1.40 -1.40; Si 1.40 -1.40 -1.40; Si -1.40 -1.40 1.40; Si 1.40 -1.40 1.40; Si -1.40 1.40 -1.40; Si 1.40 1.40 -1.40; Si -1.40 1.40 1.40; Si 1.40 1.40 1.40; Ni 2.72 0.00 0.00; Ni -2.72 0.00 0.00; Ni 0.00 0.00 -2.72; Ni 0.00 0.00 2.72; Ni 0.00 2.72 0.00; Ni 0.00 -2.72 0.00"}, "the highest saddle, in r²SCAN": {"on a hop in which": "an atom of Si moves 2.46 Å and the guest moves 2.37 Å", "guest's nearest atoms' distances, Å": {"Si": [2.33, 2.34, 2.34, 2.47, 2.98], "Ni": [2.37, 2.49, 2.49]}, "guest's Bader charge, e": 0.63, "guest's Bader volume, Å³": 11.1, "guest's moment, μB": 3.01, "relaxation volume, Å³": 17.8, "atoms around the guest (x y z from it, Å)": "Si 0.45 1.61 -1.61; Si -0.56 0.70 2.17; Si -0.56 -2.17 -0.70; Ni -2.04 -0.85 0.85; Si 2.33 0.58 -0.58; Ni 0.92 2.16 0.82; Ni 0.92 -0.82 -2.16; Si -0.51 -2.07 2.07; Si 2.20 -2.09 -0.65; Si 2.20 0.65 2.09; Si -3.08 0.59 -0.60; Ni -1.81 1.99 -1.99"}, "path": {"about": "Energies here are r²SCAN's with the quicker settings, over form A, which is the lowest with the final ones. These hops can be repeated without end, and each round advances the guest by 3.81 Å along [1 0 -1] on average.", "forms": {"A": {"energy, eV": 0.0, "form": "The guest lies off the sites, 2.33 Å from the nearest."}, "B": {"energy, eV": 3.29, "form": "The guest is on a site of Si, 0.12 Å from its centre. An atom of Si (2.4 Å from the guest) lies off the sites, 2.27 Å from an atom of Si."}}, "hops": [{"from": "A", "to": "B", "in which": "an atom of Si moves 2.46 Å and the guest moves 2.37 Å", "top, eV": 4.43}, {"from": "B", "to": "A", "in which": "an atom of Si moves 2.46 Å and the guest moves 2.37 Å", "top, eV": 4.43}]}, "run_times": ["r²SCAN relaxation of the perfect supercell, in our DFT code (192 atoms): 103 s on 16 vCPUs (AMD EPYC).", "r²SCAN single points at the full cutoff, on the fine mesh with a search for lower electronic states, and on the coarse mesh, in our DFT code, 3 runs (192 to 193 atoms): 70 to 74 s each on one H100.", "single points in PBEsol, RPBE, optB86b-vdW, in our DFT code, 2 runs (192 to 193 atoms): 13 to 58 s each on one H100.", "relaxations of a reference crystal or molecule in each functional, in our DFT code, 8 runs (1 to 8 atoms): 6 to 24 s each on 8 vCPUs (AMD EPYC).", "a search for forms and paths with the learned potential PET-MAD-S 1.6, which only proposes structures, 2 runs (193 atoms): 3,454 to 5,822 s each on 16 vCPUs (AMD EPYC).", "a stretch of the search for the lowest path, which is many r²SCAN relaxations and elastic bands, in our DFT code, 2 runs (193 atoms): 372 to 960 s each on one H100.", "a search for forms and paths with the learned potential PET-OMat-S 1.0, which only proposes structures (193 atoms): 2,277 s on 8 vCPUs (Intel Xeon)."]}